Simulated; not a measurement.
{"material": "Cmcm SnSe(010) on R-3m RbNdSe₂(10-11)", "family": "junctions of semiconductors and insulators", "design": {"substrate": "RbNdSe2", "film": "SnSe Cmcm", "fit": 1}, "method": "One abrupt interface between two stoichiometric slabs in vacuum, at 0 K, with the film strained to the substrate. Indices are on the axes of each space group's standard setting. Each crystal was relaxed beforehand in r²SCAN+rVV10 in VASP. The learned potential PET-MAD ranked its faces and endings, and with D3 chose the arrangement, and but for magnetic metals and some other magnets set the film's thinning and inner displacements and each slab's far face, which DFT holds as they are. r²SCAN+rVV10 in our DFT code (PAW, 480 eV, dipole correction) relaxed up to 6 Å on each side of the interface, and the same atoms of each slab alone, for up to three pairs of endings. The values are those of the pair with the highest work of separation less the cost of its two cuts, which is the potential's less what the bare slabs gain in DFT. Band edges are those of the unstrained bulk crystals in HSE06, plus any spin–orbit shift from r²SCAN in VASP, lined up by the atoms' potentials in each slab's middle, and followed to the interface along any field there.", "check_against_measurements": {"summary": "The valence offsets were compared with published measurements on 103 pairs, whatever face was measured, and the conduction offsets on 40, many of them derived from measured gaps. They were 0.91 and 0.93 eV off (root mean square). Half of the valence offsets were within 0.38 eV, but 19 missed by over 1 eV, and the worst by 3.9 eV. Sorted afterwards, those with a face that is said to be made neutral by a partly filled plane, or with a warning of a field, did no better than predicting no change, and those with a gap of over 6 eV were about 1.2 eV off. The work and the dipole are unchecked. About a fifth of the library was added after this comparison: most of its magnets, ordered alloys and semimetals, every crystal of over 24 atoms, and those with Pr, Nd or a noble gas.", "properties": {"valence offset": {"bar": "missed, with a mean error in a change of 0.92 eV, against a bar of 0.35 and 1.76 for predicting no change", "least_change_taken_as_resolved": "0.95 eV"}, "conduction offset": {"bar": "missed, with a mean error in a change of 0.70 eV, against a bar of 0.35 and 1.42 for predicting no change", "least_change_taken_as_resolved": "0.95 eV"}}}, "known_limit": "Our DFT code often warns that a k-mesh, which is shifted off Γ, lacks the crystal's symmetry. For 107 bulk crystals with that warning, the HSE06 gaps were within 0.1 eV of VASP's. Its effect on the slabs is untested.", "warnings": ["The 4f electrons of Nd are held in the core, as for a trivalent atom, by pslibrary's PAW files with an added f projector that was set by agreement with VASP.", "In real RbNdSe₂, 4f levels can lie inside this gap, which may then be narrower, and neither code has them.", "Nothing tests how far the two crystals would react in time, or whether this interface could be grown. Other faces, endings or oxygen contents can give very different values."], "caution": "Some of these results are doubtful; see the notes after them.", "substrate": {"formula": "RbNdSe2", "space_group": "R-3m", "lattice_lengths_A": [4.344, 4.344, 23.773], "face": "(10-11)", "cells_in_the_ending": 2, "outer_planes_before_relaxing": "Rb, Se₂ at 0.9 Å, Nd₂ at 1.9 Å, Se₂ at 2.8 Å", "on_the_relaxed_bare_face": "each element's outermost atom lies at a depth of 0.0 Å for Rb, 0.9 Å for Se and 2.1 Å for Nd", "hse06_gap_eV": 2.51, "r2scan_rvv10_gap_without_spin_orbit_coupling_eV": 2.18, "spin_orbit_coupling_included": true, "bare_ionisation_energy_eV": 4.61, "bare_electron_affinity_eV": 2.1}, "film": {"formula": "SnSe", "space_group": "Cmcm", "lattice_lengths_A": [4.255, 11.738, 4.228], "face": "(010)", "cells_in_the_ending": 1, "outer_planes_before_relaxing": "SnSe, SnSe at 2.8 Å", "on_the_relaxed_bare_face": "each element's outermost atom lies at a depth of 0.0 Å for Sn and 0.3 Å for Se", "note": "The lattice lengths are the unstrained crystal's, and the bare levels the strained film's.", "hse06_gap_eV": 0.49, "r2scan_rvv10_gap_without_spin_orbit_coupling_eV": 0.32, "spin_orbit_coupling_included": true, "bare_ionisation_energy_eV": 4.38, "bare_electron_affinity_eV": 3.89}, "fit": "8 cells of SnSe(010) on 4 of RbNdSe₂(10-11), with [001] along [01-1-1], in 139.4 Å² and 208 atoms; the film is strained by −0.4% and −2.7% in the plane and +0.9% along its normal", "values": {"valence_offset_eV": 1.48, "conduction_offset_eV": -0.54, "work_of_separation_J_per_m2": 0.3, "shortest_distance_across_A": 3.06, "interface_dipole_eV": 1.25, "alignment": "straddling (type I), with the lower conduction edge in SnSe and the higher valence edge in SnSe"}, "standard_errors": {}, "definitions": {"valence_offset_eV": "The film's valence edge less the substrate's.", "conduction_offset_eV": "The film's conduction edge less the substrate's.", "work_of_separation_J_per_m2": "The energy to part the interface into two relaxed slabs, with the film still strained.", "shortest_distance_across_A": "The shortest distance between an atom of the substrate and one of the film.", "interface_dipole_eV": "How far joining raises the film's levels against the substrate's, from where a common vacuum level puts them."}, "search": ["the learned potential PET-MAD, with D3's dispersion, relaxed 32 placings, and has a work of separation of 0.35 J/m² for this one", "RbNdSe₂(10-11) is made neutral by a partly filled outer plane, and ends, before relaxing and in 2 cells of its face, in Rb, Se₂ at 0.9 Å, Nd₂ at 1.9 Å, Se₂ at 2.8 Å", "SnSe ends, before relaxing and in one cell of its face, in SnSe, SnSe at 2.8 Å", "the potential has no spin, and was given La in place of Nd"], "other_endings": [], "bonding": "shortest distance across 3.06 Å (Sn–Se, the film's atom first); contacts within 1.17 times their covalent radii and 0.7 Å of both atoms' shortest: Se–Rb 2.2 per nm² at 3.19–3.75 Å, Sn–Rb 2.2 per nm² at 3.40–3.65 Å", "structure": {"cell_A": [[-2.172, 8.023, 0.0], [-15.204, -8.023, 0.0], [0.0, 0.0, 56.0]], "symbols": "Rb Se Se Nd Nd Se Se Rb Rb Se Se Nd Nd Se Se Rb Rb Se Se Nd Nd Se Se Rb Rb Se Se Nd Nd Se Se Rb Rb Se Se Nd Nd Se Se Rb Rb Se Se Nd Nd Se Se Rb Rb Se Se Nd Nd Se Se Rb Rb Se Se Nd Nd Se Se Rb Rb Se Se Nd Nd Se Se Rb Rb Se Se Nd Nd Se Se Rb Sn Se Se Sn Sn Se Se Sn Sn Se Se Sn Sn Se Se Sn Sn Se Se Sn Sn Se Se Sn Sn Se Se Sn Sn Se Se Sn Sn Se Se Sn Sn Se Se Sn Sn Se Se Sn Sn Se Se Sn Sn Se Se Sn Sn Se Se Sn Sn Se Se Sn Sn Se Se Sn Sn Se Se Sn Sn Se Se Sn Sn Se Se Sn Sn Se Se Sn Sn Se Se Sn Sn Se Se Sn Sn Se Se Sn Sn Se Se Sn Sn Se Se Sn Sn Se Se Sn Sn Se Se Sn Sn Se Se Sn Sn Se Se Sn Sn Se Se Sn Sn Se Se Sn Sn Se Se Sn", "substrate_atoms": 80, "positions_from_the_learned_potential_A": [[-4.38, 5.22, 7.07], [-2.21, 7.55, 8.0], [-4.31, -0.4, 7.96], [-6.53, 1.04, 9.1], [-2.16, 1.13, 9.15], [-4.37, 3.07, 9.94], [-8.66, 3.0, 10.0], [-2.13, 5.55, 10.8], [-6.55, 5.57, 10.78], [-6.5, 0.06, 11.84], [-2.18, 0.06, 11.85], [-4.34, 1.95, 12.8], [-8.69, 1.95, 12.8], [-2.17, 3.74, 13.79], [-6.52, 3.74, 13.79], [-6.52, -1.76, 14.66], [-4.34, 6.26, 14.66], [-4.34, 0.75, 15.53], [-8.69, 0.75, 15.53], [-2.17, 2.54, 16.51], [-6.52, 2.54, 16.51], [-8.69, 4.33, 17.5], [-4.34, 4.33, 17.5], [-4.34, -1.18, 18.37], [-2.17, 6.85, 18.37], [-2.17, 1.34, 19.24], [-6.52, 1.34, 19.24], [-8.68, 3.13, 20.29], [-4.34, 3.15, 20.27], [-6.51, 5.0, 21.28], [-2.17, 4.99, 21.3], [-2.09, -0.5, 22.27], [-6.57, -0.52, 22.2], [-8.69, 1.99, 23.08], [-4.3, 2.03, 23.05], [-6.54, 3.85, 23.98], [-2.14, 3.93, 24.06], [-4.39, 5.51, 25.07], [-6.52, -2.55, 25.0], [-4.58, -0.06, 25.53], [-10.89, -2.8, 7.07], [-8.72, -0.47, 8.0], [-12.99, -0.4, 7.96], [-15.22, 1.04, 9.1], [-10.84, 1.13, 9.15], [-10.88, -4.95, 9.94], [-15.18, -5.02, 10.0], [-8.64, -2.47, 10.8], [-13.07, -2.46, 10.78], [-15.19, 0.06, 11.84], [-10.87, 0.06, 11.85], [-13.03, 1.95, 12.8], [-15.2, -6.07, 12.8], [-8.69, -4.28, 13.79], [-13.03, -4.28, 13.79], [-15.2, -1.76, 14.66], [-10.86, -1.76, 14.66], [-13.03, 0.75, 15.53], [-15.2, -7.27, 15.53], [-10.86, 2.54, 16.51], [-13.03, -5.48, 16.51], [-15.2, -3.69, 17.5], [-10.86, -3.69, 17.5], [-13.03, -1.18, 18.37], [-8.69, -1.18, 18.37], [-10.86, 1.34, 19.24], [-13.03, -6.68, 19.24], [-15.2, -4.88, 20.31], [-10.87, -4.87, 20.26], [-13.04, -3.01, 21.28], [-8.69, -3.04, 21.24], [-10.79, -0.52, 22.18], [-15.26, -0.48, 22.19], [-15.21, -5.97, 23.12], [-13.05, 2.03, 23.01], [-13.03, -4.11, 24.03], [-8.68, -4.12, 23.98], [-10.83, -2.49, 24.99], [-15.19, -2.38, 25.0], [-12.89, -0.0, 25.49], [-11.14, -3.14, 48.93], [-10.55, 3.35, 48.61], [-10.97, -3.17, 46.21], [-10.78, 3.37, 45.9], [-8.86, -2.56, 42.97], [-10.35, -5.06, 42.68], [-8.86, -2.56, 40.25], [-10.35, -5.06, 39.95], [-10.89, -3.06, 37.05], [-10.48, 3.46, 36.76], [-10.89, -3.06, 34.33], [-10.49, 3.46, 34.03], [-8.49, -2.71, 31.14], [-8.29, 3.85, 30.81], [-8.72, -2.71, 28.4], [-10.1, -5.19, 28.04], [-7.06, -2.14, 48.93], [-6.48, 4.35, 48.61], [-6.9, -2.16, 46.21], [-6.71, 4.37, 45.9], [-4.78, -1.56, 42.97], [-8.45, 3.96, 42.68], [-4.78, -1.55, 40.25], [-8.45, 3.96, 39.95], [-6.82, -2.06, 37.05], [-6.41, 4.46, 36.76], [-6.82, -2.06, 34.33], [-6.41, 4.46, 34.03], [-4.4, -1.72, 31.15], [-4.2, 4.88, 30.91], [-4.64, -1.69, 28.44], [-8.17, 3.88, 28.02], [-2.99, -1.14, 48.93], [-2.41, 5.36, 48.61], [-2.83, -1.16, 46.21], [-2.63, 5.37, 45.9], [-2.88, 7.47, 42.97], [-4.38, 4.96, 42.68], [-2.88, 7.47, 40.25], [-4.38, 4.96, 39.95], [-2.75, -1.06, 37.05], [-2.34, 5.47, 36.76], [-2.75, -1.05, 34.33], [-2.34, 5.47, 34.03], [-2.49, 7.3, 31.1], [-15.32, -2.16, 30.91], [-2.68, 7.36, 28.36], [-4.2, 4.93, 27.99], [-16.3, -0.13, 48.93], [-13.54, -1.66, 48.61], [-16.13, -0.16, 46.21], [-13.77, -1.65, 45.9], [-14.01, 0.45, 42.97], [-15.51, -2.06, 42.68], [-14.01, 0.45, 40.25], [-15.51, -2.06, 39.95], [-16.05, -0.05, 37.05], [-13.47, -1.55, 36.76], [-16.05, -0.05, 34.33], [-13.47, -1.55, 34.03], [-13.65, 0.29, 31.18], [-11.3, -1.18, 30.89], [-13.91, 0.37, 28.47], [-15.24, -2.2, 28.01], [-12.22, 0.87, 48.93], [-9.47, -0.66, 48.61], [-12.06, 0.84, 46.21], [-9.69, -0.65, 45.9], [-9.94, 1.45, 42.97], [-11.43, -1.05, 42.68], [-9.94, 1.45, 40.25], [-11.44, -1.05, 39.95], [-11.98, 0.95, 37.05], [-9.4, -0.55, 36.76], [-11.98, 0.95, 34.33], [-9.4, -0.55, 34.03], [-9.6, 1.32, 31.03], [-7.22, -0.16, 30.78], [-9.79, 1.33, 28.27], [-11.06, -1.29, 28.16], [-8.15, 1.87, 48.93], [-5.4, 0.34, 48.61], [-7.99, 1.85, 46.21], [-5.62, 0.36, 45.9], [-5.87, 2.45, 42.97], [-7.36, -0.05, 42.68], [-5.87, 2.46, 40.25], [-7.36, -0.05, 39.95], [-7.91, 1.95, 37.05], [-5.33, 0.45, 36.76], [-7.9, 1.96, 34.33], [-5.33, 0.45, 34.03], [-5.52, 2.39, 30.93], [-3.12, 0.87, 30.88], [-5.73, 2.36, 28.13], [-7.18, -0.2, 28.08], [-4.08, 2.87, 48.93], [-1.32, 1.35, 48.61], [-3.92, 2.85, 46.21], [-1.55, 1.36, 45.9], [-1.8, 3.46, 42.97], [-3.29, 0.95, 42.68], [-1.8, 3.46, 40.25], [-3.29, 0.95, 39.95], [-3.83, 2.96, 37.05], [-1.25, 1.45, 36.76], [-3.83, 2.96, 34.33], [-1.26, 1.45, 34.03], [-1.44, 3.39, 30.99], [-14.3, -6.16, 30.68], [-1.63, 3.38, 28.16], [-2.83, 0.87, 28.26], [-15.21, -4.15, 48.93], [-12.45, -5.67, 48.61], [-15.05, -4.17, 46.21], [-12.68, -5.66, 45.9], [-12.93, -3.56, 42.97], [-14.42, -6.07, 42.68], [-12.93, -3.56, 40.25], [-14.42, -6.07, 39.95], [-14.96, -4.06, 37.05], [-12.39, -5.57, 36.76], [-14.96, -4.06, 34.33], [-12.39, -5.57, 34.03], [-12.62, -3.73, 31.04], [-10.2, -5.18, 30.73], [-12.76, -3.69, 28.27], [-14.13, -6.22, 27.97]], "relaxed_positions_A": [[-4.38, 5.22, 7.07], [-2.21, 7.55, 8.0], [-4.31, -0.4, 7.96], [-6.53, 1.04, 9.1], [-2.16, 1.13, 9.15], [-4.37, 3.07, 9.94], [-8.66, 3.0, 10.0], [-2.13, 5.55, 10.8], [-6.55, 5.57, 10.78], [-6.5, 0.06, 11.84], [-2.18, 0.06, 11.85], [-4.34, 1.95, 12.8], [-8.69, 1.95, 12.8], [-2.17, 3.74, 13.79], [-6.52, 3.74, 13.79], [-6.52, -1.76, 14.66], [-4.34, 6.26, 14.66], [-4.34, 0.75, 15.53], [-8.69, 0.75, 15.53], [-2.17, 2.54, 16.51], [-6.52, 2.54, 16.51], [-8.69, 4.33, 17.5], [-4.34, 4.33, 17.5], [-4.34, -1.18, 18.37], [-2.17, 6.85, 18.37], [-2.17, 1.34, 19.24], [-6.52, 1.34, 19.24], [-8.69, 3.1, 20.23], [-4.34, 3.11, 20.22], [-6.51, 4.96, 21.17], [-2.18, 4.95, 21.19], [-2.11, -0.53, 22.25], [-6.58, -0.54, 22.17], [-8.7, 1.97, 22.96], [-4.32, 1.99, 22.96], [-6.55, 3.84, 23.8], [-2.15, 3.9, 23.87], [-4.4, 5.37, 25.0], [-6.53, -2.66, 24.91], [-4.61, -0.11, 25.5], [-10.89, -2.8, 7.07], [-8.72, -0.47, 8.0], [-12.99, -0.4, 7.96], [-15.22, 1.04, 9.1], [-10.84, 1.13, 9.15], [-10.88, -4.95, 9.94], [-15.18, -5.02, 10.0], [-8.64, -2.47, 10.8], [-13.07, -2.46, 10.78], [-15.19, 0.06, 11.84], [-10.87, 0.06, 11.85], [-13.03, 1.95, 12.8], [-15.2, -6.07, 12.8], [-8.69, -4.28, 13.79], [-13.03, -4.28, 13.79], [-15.2, -1.76, 14.66], [-10.86, -1.76, 14.66], [-13.03, 0.75, 15.53], [-15.2, -7.27, 15.53], [-10.86, 2.54, 16.51], [-13.03, -5.48, 16.51], [-15.2, -3.69, 17.5], [-10.86, -3.69, 17.5], [-13.03, -1.18, 18.37], [-8.69, -1.18, 18.37], [-10.86, 1.34, 19.24], [-13.03, -6.68, 19.24], [-15.21, -4.91, 20.24], [-10.87, -4.91, 20.21], [-13.04, -3.06, 21.17], [-8.69, -3.08, 21.14], [-10.8, -0.54, 22.17], [-15.28, -0.51, 22.18], [-15.22, -6.0, 22.99], [-13.04, 1.98, 22.93], [-13.04, -4.15, 23.82], [-8.69, -4.13, 23.81], [-10.86, -2.63, 24.9], [-15.18, -2.54, 24.92], [-12.92, -0.09, 25.46], [-10.95, -3.29, 48.89], [-10.36, 3.21, 48.58], [-10.78, -3.31, 46.17], [-10.59, 3.22, 45.86], [-8.67, -2.7, 42.94], [-10.16, -5.21, 42.64], [-8.67, -2.7, 40.21], [-10.16, -5.21, 39.92], [-10.7, -3.2, 37.02], [-10.29, 3.32, 36.72], [-10.7, -3.2, 34.29], [-10.3, 3.32, 34.0], [-8.5, -2.74, 31.14], [-8.22, 3.85, 30.81], [-8.66, -2.7, 28.41], [-10.11, -5.2, 28.02], [-6.87, -2.28, 48.89], [-6.29, 4.21, 48.58], [-6.71, -2.31, 46.17], [-6.52, 4.23, 45.86], [-4.59, -1.7, 42.94], [-8.26, 3.82, 42.64], [-4.59, -1.7, 40.21], [-8.26, 3.82, 39.92], [-6.63, -2.2, 37.02], [-6.22, 4.32, 36.72], [-6.63, -2.2, 34.29], [-6.22, 4.32, 34.0], [-4.43, -1.76, 31.13], [-4.15, 4.85, 30.92], [-4.54, -1.69, 28.41], [-8.12, 3.86, 28.05], [-2.8, -1.28, 48.89], [-2.22, 5.21, 48.58], [-2.64, -1.3, 46.17], [-2.44, 5.23, 45.86], [-2.69, 7.33, 42.94], [-4.19, 4.82, 42.64], [-2.69, 7.33, 40.21], [-4.19, 4.82, 39.92], [-2.56, -1.2, 37.02], [-2.15, 5.32, 36.72], [-2.56, -1.19, 34.29], [-2.15, 5.32, 34.0], [-2.52, 7.27, 31.09], [-15.26, -2.18, 30.91], [-2.6, 7.36, 28.35], [-4.17, 4.88, 28.02], [-16.11, -0.28, 48.89], [-13.35, -1.81, 48.58], [-15.94, -0.3, 46.17], [-13.58, -1.79, 45.86], [-13.82, 0.31, 42.94], [-15.32, -2.2, 42.64], [-13.82, 0.31, 40.21], [-15.32, -2.2, 39.92], [-15.86, -0.19, 37.02], [-13.28, -1.7, 36.72], [-15.86, -0.19, 34.29], [-13.28, -1.7, 34.0], [-13.67, 0.28, 31.18], [-11.23, -1.18, 30.89], [-13.84, 0.37, 28.48], [-15.21, -2.24, 28.08], [-12.03, 0.73, 48.89], [-9.28, -0.8, 48.58], [-11.87, 0.7, 46.17], [-9.5, -0.79, 45.86], [-9.75, 1.31, 42.94], [-11.24, -1.19, 42.64], [-9.75, 1.31, 40.21], [-11.25, -1.2, 39.92], [-11.79, 0.81, 37.02], [-9.21, -0.69, 36.72], [-11.79, 0.81, 34.29], [-9.21, -0.69, 34.0], [-9.61, 1.29, 31.04], [-7.15, -0.17, 30.75], [-9.71, 1.32, 28.3], [-11.05, -1.3, 28.18], [-7.96, 1.73, 48.89], [-5.21, 0.2, 48.58], [-7.8, 1.7, 46.17], [-5.43, 0.22, 45.86], [-5.68, 2.31, 42.94], [-7.17, -0.19, 42.64], [-5.68, 2.32, 40.21], [-7.17, -0.19, 39.92], [-7.72, 1.81, 37.02], [-5.14, 0.31, 36.72], [-7.72, 1.81, 34.29], [-5.14, 0.31, 34.0], [-5.53, 2.34, 30.93], [-3.06, 0.84, 30.86], [-5.64, 2.35, 28.15], [-7.2, -0.22, 28.07], [-3.89, 2.73, 48.89], [-1.13, 1.2, 48.58], [-3.73, 2.71, 46.17], [-1.36, 1.22, 45.86], [-1.61, 3.32, 42.94], [-3.1, 0.81, 42.64], [-1.61, 3.32, 40.21], [-3.1, 0.81, 39.92], [-3.64, 2.81, 37.02], [-1.06, 1.31, 36.72], [-3.64, 2.82, 34.29], [-1.07, 1.31, 34.0], [-1.45, 3.34, 31.02], [-14.23, -6.16, 30.67], [-1.55, 3.36, 28.22], [-2.82, 0.83, 28.24], [-15.02, -4.29, 48.89], [-12.26, -5.82, 48.58], [-14.86, -4.31, 46.17], [-12.49, -5.8, 45.86], [-12.74, -3.7, 42.94], [-14.23, -6.21, 42.64], [-12.74, -3.7, 40.21], [-14.23, -6.21, 39.92], [-14.77, -4.21, 37.02], [-12.2, -5.71, 36.72], [-14.77, -4.2, 34.29], [-12.2, -5.71, 34.0], [-12.63, -3.76, 31.08], [-10.12, -5.18, 30.71], [-12.68, -3.69, 28.34], [-14.11, -6.24, 27.97]], "largest_force_eV_per_A": 0.04}, "notes_on_the_results": {"warnings": ["RbNdSe₂'s bare levels, and so the dipole, are those of its partly filled plane, and may be far from a real surface's. So may the line-up, where the crystals hardly bond."]}, "run_times": ["structure search with the learned potential PET-MAD and D3 (208 atoms): 257 s on 16 vCPUs (AMD EPYC).", "r²SCAN+rVV10 potentials and edges of a bulk crystal in our DFT code, 2 runs (4 atoms): 5 to 6 s each on 16 vCPUs (AMD EPYC).", "HSE06 band edges of a bulk crystal in our DFT code (4 atoms): 32 s on 16 vCPUs (AMD EPYC).", "HSE06 band edges of a bulk crystal in our DFT code (4 atoms): 9 s on 16 vCPUs (AMD EPYC).", "r²SCAN+rVV10 relaxation of a slab in our DFT code, 3 runs (80 to 208 atoms): 357 to 3,745 s each on 16 vCPUs (Intel Xeon).", "r²SCAN+rVV10 single point of a slab in our DFT code (208 atoms): 723 s on 60 vCPUs (Intel Xeon).", "r²SCAN+rVV10 single point of a slab in our DFT code, 2 runs (80 to 128 atoms): 107 to 422 s each on 16 vCPUs (Intel Xeon)."]}